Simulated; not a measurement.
{"property": "how strain changes a point defect's energies", "host": "θ-Al2O3", "formula": "Al2O3", "defect": "a vacancy of Al paired with an interstitial H", "symbol": "v_Al–H_i", "method": "Plane-wave PAW DFT, in a supercell of 190 sites with one k-point away from Γ, Gaussian smearing of 0.01 eV and no symmetry, at 0 K and without vibrations, dispersion or spin–orbit coupling. Each charge starts from its own lowest site, structure and spin, which a search of many sites, rebonded shapes and random moves had found in r²SCAN and HSE06, without strain and with an older build. HSE06 relaxed the atoms to 0.005 eV/Å without strain, and to 0.01 at each strain of the series. DD-r²SCAN and r²SCAN each moved the atoms again, without strain. Each method has its own lattice and elastic constants, and its cutoff's middle is 510 eV in HSE06, 570 eV in DD-r²SCAN and 570 eV in r²SCAN. DD-r²SCAN is a dielectric-dependent global hybrid on r²SCAN, whose 33.2% of exact exchange is the inverse of r²SCAN's optical permittivity. Each relaxed cell was searched for lower electronic states, with an open shell's net spin held. A strained one starts from the unstrained structure and magnetic order, so another form may come lower under strain. Dipoles come from the stress less the perfect supercell's, averaged over the defect's own symmetry. Charged formation energies have Kumagai and Oba's correction, with r²SCAN's static permittivity and its slope in the strain. Their dipoles take the band edge's own slope, in place of the program's estimated offset.", "known_error": "Against measurements, and as a share of their mean size, HSE06 missed the volumes of 12 dopants in Si, Ge, GaAs and diamond by 20% on average, the pressure shifts of 16 levels in Si, Ge, GaAs and InP by 19%, and the traceless dipoles of 6 defects in Si and diamond by 26%, with every clear sign right. Most of those levels' shifts are largely the band's own. No other host was checked, and so no oxide or nitride.", "definitions": "Strain and stress are positive in tension. The conventional cell's a lies along x and its b in the plane of x and y, and tensors are listed as xx, yy, zz, yz, xz and xy. The elastic dipole is minus the formation energy's slope in the strain, with the atoms' chemical potentials fixed. The relaxation volume is that energy's slope in the pressure, where 1 Å³ is 6.24 meV/GPa. It's the crystal's change of volume at a fixed number of sites. An atom's listed neighbours are only its nearest, and may leave out bonds that are over about a tenth longer. So these volumes and the series leave out the new site that a vacancy's atom may take elsewhere, which its formation volume and enthalpy would include. A charged defect's values depend on where its electrons go, and have the Fermi level tied to the valence band's top unless they name the conduction band. Where a strain splits either edge, dipoles and slopes take its mean, while the series takes the highest valence state and the lowest conduction one. Under biaxial strain the crystal is a film on the named plane with a free face, and under uniaxial stress a bar along the named direction with free sides, both by linear elasticity. The values hold only for the printed form and its copies under the host's symmetry. Any form on an unlike site or along an unlike bond wasn't strained, though it can lie close in energy and have slopes of the other sign.", "notes": ["By the search it can also take the charge -4 and +1, at which it wasn't strained.", "All the methods share a supercell and k-point that needn't have the host's symmetry. Where an unpaired electron has nearly equal orbitals to choose from, that can pick one or turn the dipole."], "host_crystal": {"space_group": "C2/m", "a_b_c_Å": {"HSE06": [11.802, 2.908, 5.615], "DD-r²SCAN": [11.706, 2.886, 5.578], "r²SCAN": [11.809, 2.91, 5.621]}, "β_in_HSE06_degrees": 104.1, "volume_per_atom_Å3": {"HSE06": 9.35, "DD-r²SCAN": 9.14, "r²SCAN": 9.37}, "bulk_modulus_GPa": {"HSE06": 203, "DD-r²SCAN": 219, "r²SCAN": 203}, "elastic_constants_in_HSE06_GPa": {"C11": 295, "C12": 123, "C13": 148, "C15": -30, "C22": 427, "C23": 72, "C25": 16, "C33": 443, "C35": 16, "C44": 81, "C46": 23, "C55": 112, "C66": 132}, "band_gap_eV": {"HSE06": 6.6, "DD-r²SCAN": 8.9, "r²SCAN": 5.57}, "gap_under_pressure_meV_per_GPa": {"HSE06": 45.4, "DD-r²SCAN": 45.2, "r²SCAN": 44.9}, "dipole_to_add_per_unit_charge_for_the_conduction_band_in_HSE06_eV": [8.7, 9.1, 10.5, 0.0, -1.7, 0.0]}, "states": [{"charge": 0, "net_spin_μB": 2, "structure_in_HSE06": {"point_group_within_0.04_Å": "1", "in_words": "One H lies between the sites, with 1 O at 0.96 Å. One Al lies between the sites, with 6 O at 1.81 to 1.97 Å. A site of Al, which in the perfect crystal has 4 neighbours at a mean 1.76 Å, is empty, with 4 O at 1.72 to 1.88 Å from its middle. A site of Al, which in the perfect crystal has 4 neighbours at a mean 1.76 Å, is empty, with 4 O at 1.75 to 1.88 Å from its middle. The largest moments, in μB, are 0.84 on O, 0.47 on O and 0.43 on O.", "nearest_atoms_Å": ["Al 0.21 0.07 0.66", "H -0.57 0.04 -1.90", "O -0.90 -0.04 -2.80", "O 0.50 1.32 -0.65", "O -0.15 1.35 1.89", "O 0.46 -1.48 -0.46", "O -0.09 -1.49 1.71", "O 1.29 -0.05 4.01", "O 2.12 -0.04 0.83", "O -1.74 -0.05 0.40"]}, "Bader_charges_and_volumes_in_HSE06": "H +0.62 e and 1.7 Å³; Al +2.59 e and 3.1 Å³; the perfect host's Al +2.58 e and 3.3 Å³; the perfect host's O -1.72 e and 13.4 Å³", "elastic_dipole_eV": {"HSE06": [2.3, -9.2, 4.8, -0.1, -2.2, -0.2], "DD-r²SCAN": [2.3, -9.7, 4.2, -0.3, -1.9, -0.1], "r²SCAN": [0.9, -10.3, 4.0, 0.0, -2.3, -0.1]}, "relaxation_volume_Å3": {"HSE06": -0.5, "DD-r²SCAN": -0.7, "r²SCAN": -1.4}, "slopes_of_the_formation_energy": {"meV_per_%_of_biaxial_strain": {"(0 0 1)": {"HSE06": 97, "DD-r²SCAN": 99, "r²SCAN": 119}}, "meV_per_%_of_strain_under_uniaxial_stress": {"[1 0 0]": {"HSE06": -23, "DD-r²SCAN": -27, "r²SCAN": -14}}}}, {"charge": -1, "net_spin_μB": 1, "structure_in_HSE06": {"point_group_within_0.04_Å": "m", "in_words": "One H lies between the sites, with 1 O at 0.97 Å. One Al lies between the sites, with 6 O at 1.87 to 1.97 Å. A site of Al, which in the perfect crystal has 4 neighbours at a mean 1.76 Å, is empty, with 4 O at 1.72 to 1.89 Å from its middle. A site of Al, which in the perfect crystal has 4 neighbours at a mean 1.76 Å, is empty, with 4 O at 1.74 to 1.89 Å from its middle. The largest moments, in μB, are 0.83 on O.", "nearest_atoms_Å": ["Al 0.18 0.00 0.67", "H -0.50 0.01 -1.91", "O -0.91 0.01 -2.79", "O 0.49 -1.36 -0.62", "O 0.49 1.36 -0.63", "O -0.17 1.38 1.88", "O -0.17 -1.39 1.88", "O 1.30 -0.01 4.04", "O 2.10 0.00 0.84", "O -1.77 0.00 0.41"]}, "Bader_charges_and_volumes_in_HSE06": "H +0.63 e and 1.5 Å³; Al +2.59 e and 3.1 Å³", "elastic_dipole_eV": {"HSE06": [-1.3, -12.9, 5.4, 0.0, -5.2, 0.0], "DD-r²SCAN": [-1.7, -13.8, 5.0, 0.0, -5.0, 0.0], "r²SCAN": [-1.7, -13.1, 4.5, 0.0, -5.1, 0.0]}, "relaxation_volume_Å3": {"HSE06": -2.6, "DD-r²SCAN": -2.8, "r²SCAN": -2.9}, "relaxation_volume_with_the_Fermi_level_at_the_conduction_band_Å3": {"HSE06": -9.9, "DD-r²SCAN": -10.1, "r²SCAN": -10.1}, "slopes_of_the_formation_energy": {"meV_per_%_of_biaxial_strain": {"(0 0 1)": {"HSE06": 180, "DD-r²SCAN": 191, "r²SCAN": 181}}, "meV_per_%_of_strain_under_uniaxial_stress": {"[1 0 0]": {"HSE06": 15, "DD-r²SCAN": 17, "r²SCAN": 16}}}}, {"charge": -2, "net_spin_μB": 0, "structure_in_HSE06": {"point_group_within_0.1_Å": "m", "in_words": "One H lies between the sites, with 1 O at 0.96 Å. One Al lies between the sites, with 6 O at 1.86 to 1.95 Å. One Al lies between the sites, with 4 O at 1.80 to 1.84 Å and 2 O at 2.09 Å. A site of Al, which in the perfect crystal has 4 neighbours at a mean 1.76 Å, is empty, with 4 O at 1.73 to 1.86 Å from its middle. A site of Al, which in the perfect crystal has 4 neighbours at a mean 1.76 Å, is empty, with 2 O at 1.67 to 1.68 Å and 2 O at 1.83 to 1.88 Å from its middle. A site of Al, which in the perfect crystal has 4 neighbours at a mean 1.76 Å, is empty, with 3 O at 1.74 to 1.80 Å and 1 O at 1.97 Å from its middle.", "nearest_atoms_Å": ["H -0.14 0.01 -3.23", "Al -0.20 -0.01 2.21", "Al 0.59 0.01 -0.71", "O -0.50 0.01 -4.12", "O 0.24 -1.31 0.64", "O 0.24 1.31 0.64", "O 0.90 -1.38 -1.91", "O -1.82 0.00 1.44", "O 0.89 1.41 -1.91", "O -0.39 1.43 3.34", "O -0.39 -1.45 3.34", "O -1.34 0.00 -0.99", "O 1.57 -0.01 2.72", "O 2.51 0.01 -0.48", "O -2.84 -0.01 4.52"]}, "Bader_charges_and_volumes_in_HSE06": "H +0.63 e and 1.6 Å³; Al +2.59 e and 3.1 Å³; Al +2.58 e and 3.1 Å³", "elastic_dipole_eV": {"HSE06": [3.2, -18.8, 9.8, 0.0, -3.3, 0.0], "DD-r²SCAN": [2.6, -20.4, 9.7, 0.0, -3.0, 0.0], "r²SCAN": [2.8, -18.8, 9.1, 0.0, -2.6, 0.0]}, "relaxation_volume_Å3": {"HSE06": -1.5, "DD-r²SCAN": -2.0, "r²SCAN": -1.8}, "relaxation_volume_with_the_Fermi_level_at_the_conduction_band_Å3": {"HSE06": -16.0, "DD-r²SCAN": -16.5, "r²SCAN": -16.1}, "slopes_of_the_formation_energy": {"meV_per_%_of_biaxial_strain": {"(0 0 1)": {"HSE06": 212, "DD-r²SCAN": 234, "r²SCAN": 211}}, "meV_per_%_of_strain_under_uniaxial_stress": {"[1 0 0]": {"HSE06": -38, "DD-r²SCAN": -35, "r²SCAN": -38}}}}], "levels": [{"transition": "(0/-1)", "above_the_valence_band_eV": {"HSE06": 1.03, "DD-r²SCAN": 2.03, "r²SCAN": 0.35}, "growth_of_its_distance_from_the_valence_band_meV_per_GPa": {"HSE06": -13, "DD-r²SCAN": -13, "r²SCAN": -9}, "growth_of_its_distance_from_the_conduction_band_meV_per_GPa": {"HSE06": 58, "DD-r²SCAN": 58, "r²SCAN": 54}}, {"transition": "(-1/-2)", "above_the_valence_band_eV": {"HSE06": 1.87, "DD-r²SCAN": 3.19, "r²SCAN": 1.14}, "growth_of_its_distance_from_the_valence_band_meV_per_GPa": {"HSE06": 7, "DD-r²SCAN": 5, "r²SCAN": 7}, "growth_of_its_distance_from_the_conduction_band_meV_per_GPa": {"HSE06": 39, "DD-r²SCAN": 40, "r²SCAN": 38}}], "agreement_of_the_methods": "Each of the defect's volumes and slopes has 3 methods. Of the 15 that aren't close to zero, they agree on every sign, and their range is a median 10% of the largest size. They agree on the order of the charges' volumes.", "series_in_HSE06": {"hydrostatic_pressure": {"volume_change_%": [-1.5, 0.0, 1.5], "pressure_GPa": [3.14, 0.0, -2.96], "band_gap_eV": [6.74, 6.601, 6.464], "charge_0": {"change_in_formation_energy_meV": [-16, 0, 3], "mean_distance_from_H_to_its_1_nearest_O_Å": [0.962, 0.962, 0.962], "mean_distance_from_an_empty_site_of_Al_to_its_neighbours_less_any_that_has_left_its_site_Å": [1.797, 1.814, 1.83]}, "charge_-1": {"change_in_formation_energy_meV": [-56, 0, 43], "mean_distance_from_H_to_its_1_nearest_O_Å": [0.967, 0.967, 0.967], "mean_distance_from_an_empty_site_of_Al_to_its_neighbours_less_any_that_has_left_its_site_Å": [1.788, 1.804, 1.821]}, "charge_-2": {"change_in_formation_energy_meV": [-40, 0, 24], "mean_distance_from_H_to_its_1_nearest_O_Å": [0.963, 0.963, 0.963], "mean_distance_from_an_empty_site_of_Al_to_its_neighbours_less_any_that_has_left_its_site_Å": [1.781, 1.795, 1.81]}, "(0/-1)_above_the_valence_band_eV": [0.991, 1.031, 1.071], "(-1/-2)_above_the_valence_band_eV": [1.891, 1.874, 1.854]}, "biaxial_strain_on_(0 0 1)": {"strain_%": [-2.0, -1.0, 0.0, 1.0, 2.0], "stress_GPa": [-8.42, -4.26, 0.0, 4.25, 8.42], "volume_change_per_unit_strain": 1.5, "band_gap_eV": [6.832, 6.719, 6.601, 6.475, 6.341], "rise_of_the_valence_top_beyond_its_mean_slope_meV": [-4, 0, 0, 0, -1], "charge_0": {"change_in_formation_energy_meV": [-206, -102, 0, 92, 168], "mean_distance_from_H_to_its_1_nearest_O_Å": [0.964, 0.963, 0.962, 0.961, 0.96], "mean_distance_from_an_empty_site_of_Al_to_its_neighbours_less_any_that_has_left_its_site_Å": [1.795, 1.804, 1.814, 1.824, 1.835]}, "charge_-1": {"change_in_formation_energy_meV": [-362, -183, 0, 176, 342], "mean_distance_from_H_to_its_1_nearest_O_Å": [0.969, 0.968, 0.967, 0.966, 0.965], "mean_distance_from_an_empty_site_of_Al_to_its_neighbours_less_any_that_has_left_its_site_Å": [1.786, 1.794, 1.804, 1.814, 1.825]}, "charge_-2": {"change_in_formation_energy_meV": [-479, -231, 0, 202, 369], "mean_distance_from_H_to_its_1_nearest_O_Å": [0.965, 0.964, 0.963, 0.963, 0.962], "mean_distance_from_an_empty_site_of_Al_to_its_neighbours_less_any_that_has_left_its_site_Å": [1.776, 1.785, 1.795, 1.807, 1.819]}, "(0/-1)_above_the_valence_band_eV": [0.876, 0.95, 1.031, 1.116, 1.205], "(-1/-2)_above_the_valence_band_eV": [1.757, 1.826, 1.874, 1.9, 1.902]}, "uniaxial_stress_along_[1 0 0]": {"strain_%": [-1.0, 0.0, 1.0], "stress_GPa": [-2.06, 0.0, 2.1], "volume_change_per_unit_strain": 0.44, "band_gap_eV": [6.627, 6.601, 6.574], "charge_0": {"change_in_formation_energy_meV": [26, 0, -22], "mean_distance_from_H_to_its_1_nearest_O_Å": [0.962, 0.962, 0.962], "mean_distance_from_an_empty_site_of_Al_to_its_neighbours_less_any_that_has_left_its_site_Å": [1.812, 1.814, 1.815]}, "charge_-1": {"change_in_formation_energy_meV": [-13, 0, 17], "mean_distance_from_H_to_its_1_nearest_O_Å": [0.967, 0.967, 0.967], "mean_distance_from_an_empty_site_of_Al_to_its_neighbours_less_any_that_has_left_its_site_Å": [1.802, 1.804, 1.805]}, "charge_-2": {"change_in_formation_energy_meV": [36, 0, -39], "mean_distance_from_H_to_its_1_nearest_O_Å": [0.964, 0.963, 0.963], "mean_distance_from_an_empty_site_of_Al_to_its_neighbours_less_any_that_has_left_its_site_Å": [1.793, 1.795, 1.798]}, "(0/-1)_above_the_valence_band_eV": [0.993, 1.031, 1.07], "(-1/-2)_above_the_valence_band_eV": [1.923, 1.874, 1.818]}}, "run_times": ["HSE06 relaxation and search for lower states of the perfect supercell, in the DFT code (190 atoms): 25 s on one H200.", "HSE06 relaxation and search for lower states, in the DFT code, 3 runs (190 atoms): 28 to 43 s each on one H200.", "HSE06 relaxations and searches for lower states under strain of the perfect supercell, in the DFT code, 3 runs (190 atoms): 43 to 73 s each on one H200.", "HSE06 relaxations and searches for lower states under strain, in the DFT code, 3 runs (190 atoms): 181 to 210 s each on one H200.", "DD-r²SCAN relaxation and search for lower states of the perfect supercell, in the DFT code (190 atoms): 34 s on one H200.", "DD-r²SCAN relaxation and search for lower states, in the DFT code, 3 runs (190 atoms): 41 to 77 s each on one H200.", "r²SCAN relaxation and search for lower states of the perfect supercell, in the DFT code (190 atoms): 121 s on 8 vCPUs (AMD EPYC).", "r²SCAN relaxation and search for lower states, in the DFT code, 3 runs (190 atoms): 161 to 484 s each on 8 vCPUs (AMD EPYC)."]}